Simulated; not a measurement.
{"property": "nucleation of a metal on a surface: a small cluster, flat against heaped", "metal": "Nb", "atoms": 5, "substrate": "Ti(0001)", "series": ["Nb clusters on Ti(0001), by the number of atoms", "Clusters of 5 atoms on Ti(0001), by the metal", "Clusters of 5 Nb atoms, by the substrate"], "slab": "The slab was cut from the bulk crystal, and its lowest 32 atoms are held. Its cell has 64 atoms.", "method": "Plane-wave PAW DFT, with a dipole correction, a 3×3 k-mesh and 0.15 eV of Gaussian smearing, from which the energies are extrapolated to none. PBEsol (cutoff 420 eV) chose the structures. r²SCAN+rVV10 (450 eV) and RPBE (420 eV) relaxed those again wherever they give a value, with no wider search. Each of these has its own lattice constant, with r²SCAN+rVV10's c/a. In the DFT code each final energy had a search for lower electronic states with collinear spins, which doesn't try every magnetic order. There is no spin–orbit, zero-point or thermal term, and no vibrations were calculated. The free atom is in each method's lowest state, which needn't be the real atom's.", "search": "The learned potentials PET-MAD-S v1.6.0 and PET-OMat-S v1.0.0 (with D3) relaxed 240 random, grown and altered starts, and any that split or came within 4.3 Å of its periodic image was dropped. PBEsol at 420 eV on a 2×2 k-mesh shifted off Γ began to relax 11 of their low structures, and went on with 3, of which 3 had the full settings. A potential also chose some of the relaxations' steps, but every structure here ends on DFT's own forces (at most 0.06 eV/Å, or 0.08 in the other relaxed methods).", "definitions": "A cluster is heaped if an atom sits on top of others, or stands over 1.2 Å above one and clearly further from the slab, so an upright one counts. Any other is called flat, and can be tilted, puckered or even three-dimensional. Either may be a saddle. One under which a bond of the slab has parted counts apart, as reacted. Reactions, alloying and defects weren't searched for. But for their difference, the energies are of the lower of flat and heaped, and a positive binding is a gain.", "known_errors": "This method missed our own marks against measurements. In r²SCAN+rVV10, dimers' binding on metals had a median error of 47% (0.09 eV; always guessing the measured median gives 34%), too strong in 6 of 14, with the right sign in 10 of 11 changes over 0.1 eV. Lone atoms' binding, nearly all on metals, had a median error of 26% (0.53 eV; always guessing the measured median gives 15%), too strong in 21 of 26, with the right sign in 48 of 62 changes over 0.1 eV. Whether the flat cluster of six is the lower gave the observed wetting in 50 of 59 pairs, and wrongly said 'wets' in 9 and 'does not wet' in 0, while guessing that metals alone are wetted gets 50. No nitride, silica or passivated face was among these. A search of twice the effort from another seed, on 25 random pairs of this sort, ended over 0.1 eV lower for 8 of 129 structures and as much higher for 1 (by at most 1.2 eV, or 11% of that one's binding against free atoms). It found 6 forms that the first hadn't, and missed 3. With a denser mesh (and a metal one layer thicker) or a wider sheet, the binding per atom of 12 clusters of four against free atoms moved by at most 0.09 eV (2%). Heaped less flat moved by at most 0.11 eV (10% of its mean size), but for one case whose new search missed the lowest heap, by 2.0 eV.", "doubts": ["Some of these results are doubtful; see the notes after them."], "energies_eV": {"heaped less flat, for the whole cluster (positive if flat is lower)": {"PBEsol": 0.8, "r²SCAN+rVV10": 0.75, "RPBE": 0.76}, "binding per atom, against lone adatoms": {"PBEsol": 0.91, "r²SCAN+rVV10": 0.69, "RPBE": 0.8}, "binding of the last atom, against a lone adatom": {"PBEsol": 1.09, "r²SCAN+rVV10": 0.69, "RPBE": 0.86}, "energy per atom over the bulk metal": {"PBEsol": 0.68, "r²SCAN+rVV10": 0.88, "RPBE": 0.63}, "binding per atom, against free atoms": {"PBEsol": 7.03, "r²SCAN+rVV10": 5.88, "RPBE": 5.75}, "binding against two clusters, of 3 and 2 atoms": {"PBEsol": 1.03, "r²SCAN+rVV10": 1.01, "RPBE": 0.84}}, "agreement_on_the_sign": {"heaped less flat, for the whole cluster (positive if flat is lower)": "all 3 methods agree", "binding per atom, against lone adatoms": "all 3 methods agree"}, "structures_in_PBEsol": {"surface_cell_ang": [[11.6, 0.0], [5.8, 10.05]], "flat": {"shape": "planar", "raised_atoms": 0, "distances_between_neighbours_ang": [2.65, 2.65, 2.69, 2.69, 2.69, 2.69], "each_atom's_nearest_in_the_slab_ang": ["Ti 2.82, Ti 2.82, Ti 2.89, Ti 2.98", "Ti 2.53, Ti 2.73, Ti 2.89", "Ti 2.53, Ti 2.73, Ti 2.89", "Ti 2.54, Ti 2.69, Ti 2.91", "Ti 2.54, Ti 2.69, Ti 2.91"], "heights_over_the_clean_slab's_highest_atom_but_H_ang": [2.2, 1.99, 1.99, 1.99, 1.99], "largest_move_of_a_slab_atom_but_H_ang": 0.47, "atoms'_Hirshfeld_moments_muB": [0.0, 0.0, 0.0, 0.0, 0.0], "moment_of_the_cell_muB": 11.1, "work_function_eV": 3.71, "binding_within_the_cluster_lifted_off_and_frozen_eV": 15.15, "binding_of_that_frozen_cluster_to_the_slab_eV": 19.99, "distance_to_its_periodic_image_ang": 6.9, "atoms_from_its_middle_ang": ["Nb 0.00 -0.02 0.16", "Nb 2.35 -1.32 -0.04", "Nb -2.35 -1.32 -0.04", "Nb 2.32 1.33 -0.04", "Nb -2.32 1.33 -0.04"], "nearest_slab_atoms_ang": ["Ti 2.88 -2.54 -2.19", "Ti -2.88 -2.54 -2.19", "Ti -2.91 2.51 -2.21", "Ti 2.91 2.51 -2.21", "Ti 1.47 0.03 -2.24", "Ti -1.47 0.03 -2.24", "Ti 0.00 -2.29 -1.63", "Ti -4.20 0.00 -1.82", "Ti 4.20 0.00 -1.82", "Ti 0.00 2.34 -1.66"]}, "heaped": {"shape": "three-dimensional", "raised_atoms": 1, "distances_between_neighbours_ang": [2.5, 2.51, 2.54, 2.55, 2.75, 3.03, 3.03, 3.4], "each_atom's_nearest_in_the_slab_ang": ["Ti 2.41, Ti 2.67", "Ti 2.44, Ti 2.64", "Ti 2.50, Ti 2.69", "Ti 2.52, Ti 2.68", "Ti 3.08"], "heights_over_the_clean_slab's_highest_atom_but_H_ang": [1.93, 1.97, 2.06, 2.03, 3.28], "largest_move_of_a_slab_atom_but_H_ang": 0.34, "atoms'_Hirshfeld_moments_muB": [0.0, 0.0, 0.0, 0.0, 0.0], "moment_of_the_cell_muB": 11.5, "work_function_eV": 3.76, "binding_within_the_cluster_lifted_off_and_frozen_eV": 17.09, "binding_of_that_frozen_cluster_to_the_slab_eV": 17.24, "distance_to_its_periodic_image_ang": 7.5, "atoms_from_its_middle_ang": ["Nb 1.43 1.72 -0.32", "Nb 1.49 -1.68 -0.29", "Nb -1.53 -1.41 -0.19", "Nb -1.58 1.34 -0.23", "Nb 0.19 0.02 1.03"], "nearest_slab_atoms_ang": ["Ti 2.12 2.48 -2.50", "Ti 2.13 -2.56 -2.47", "Ti -0.68 -2.57 -2.24", "Ti -0.69 2.51 -2.28", "Ti 0.39 -0.04 -2.04", "Ti -2.34 -0.06 -2.38", "Ti 3.30 -0.04 -2.06", "Ti -3.61 2.48 -2.23", "Ti -3.58 -2.55 -2.20"]}}, "lone_adatom": {"binding_against_the_free_atom_eV": {"PBEsol": 6.11, "r²SCAN+rVV10": 5.19, "RPBE": 4.96}, "in_PBEsol": {"each_atom's_nearest_in_the_slab_ang": ["Ti 2.27"], "heights_over_the_clean_slab's_highest_atom_but_H_ang": [1.71], "largest_move_of_a_slab_atom_but_H_ang": 0.43, "atoms'_Hirshfeld_moments_muB": [0.7], "moment_of_the_cell_muB": 15.3, "work_function_eV": 4.2}}, "free_atom's_unpaired_electrons": {"PBEsol": 5.0, "r²SCAN+rVV10": 5.0, "RPBE": 5.0}, "bulk_metal_cohesive_energy_eV": {"PBEsol": 7.7, "r²SCAN+rVV10": 6.76, "RPBE": 6.39}, "clean_slab_in_PBEsol": {"work_function_eV": 4.47}, "other_runs": "Those of the lone adatom, the clean slab and the other references are in this pair's record of two atoms, and each smaller cluster's in its own.", "notes_on_the_results": {"doubts": ["The program questioned the state or energy of the lone adatom in PBEsol (unconfirmed_state), the flat cluster of 4 in PBEsol (unconfirmed_state), the heaped cluster of 4 in PBEsol (unconfirmed_state), the flat cluster in PBEsol (unconfirmed_state), the heaped cluster in PBEsol (unconfirmed_state), the clean slab in PBEsol (unconfirmed_state) and the free atom in PBEsol (fractionally_occupied_shell).", "The clean slab is magnetic in PBEsol, r²SCAN+rVV10 and RPBE, which may be an artefact, and the energies there include whatever of that magnetism the metal quenches."]}, "run_times": ["search for a cluster's structures on the learned potential PET-MAD-S v1.6.0 (69 atoms): 515 s on 8 vCPUs (AMD EPYC).", "search for a cluster's structures on the learned potential PET-OMat-S v1.0.0 (69 atoms): 217 s on 8 vCPUs (AMD EPYC).", "PBEsol points of a first look at a cluster (first steps chosen on PET-MAD-S v1.6.0, corrected to them), in the DFT code, 6 runs (69 atoms): 20 to 22 s each on one H100.", "PBEsol points of a first look at a cluster (first steps chosen on PET-OMat-S v1.0.0, corrected to them), in the DFT code, 5 runs (69 atoms): 19 to 23 s each on one H100.", "PBEsol points that relax a cluster (first steps chosen on PET-OMat-S v1.0.0, corrected to them), in the DFT code (69 atoms): 16 s on one H100.", "PBEsol points that relax a cluster, with the search for lower states (first steps chosen on PET-MAD-S v1.6.0, corrected to them), in the DFT code (69 atoms): 69 s on one H100.", "PBEsol points that relax a cluster, with the search for lower states (first steps chosen on PET-OMat-S v1.0.0, corrected to them), in the DFT code, 2 runs (69 atoms): 63 to 65 s each on one H100.", "r²SCAN+rVV10 points that relax a cluster, with the search for lower states (first steps chosen on PET-MAD-S v1.6.0, corrected to them), in the DFT code (69 atoms): 53 s on one H100.", "RPBE points that relax a cluster, with the search for lower states (first steps chosen on PET-MAD-S v1.6.0, corrected to them), in the DFT code (69 atoms): 34 s on one H100.", "PBEsol single points of a cluster lifted off its slab, with the search for lower states, in the DFT code, 2 runs (5 atoms): 12 to 23 s each on one H100.", "r²SCAN+rVV10 points that relax a cluster, with the search for lower states (first steps chosen on PET-OMat-S v1.0.0, corrected to them), in the DFT code (69 atoms): 76 s on one H100.", "RPBE points that relax a cluster, with the search for lower states (first steps chosen on PET-OMat-S v1.0.0, corrected to them), in the DFT code (69 atoms): 47 s on one H100."]}